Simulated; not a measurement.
{"property": "nucleation of a metal on a surface: a small cluster", "metal": "Ru", "atoms": 3, "substrate": "Ru(0001), with a full layer of H in fcc hollows", "series": ["Ru clusters on Ru(0001), with a full layer of H in fcc hollows, by the number of atoms", "Clusters of 3 atoms on Ru(0001), with a full layer of H in fcc hollows, by the metal", "Clusters of 3 Ru atoms, by the substrate"], "slab": "The slab was cut from the bulk crystal, with 4 atomic layers. The lowest 2 are held at the bulk's places. Its cell has 80 atoms.", "method": "Plane-wave PAW DFT, with a dipole correction, a 3×3 k-mesh and 0.15 eV of Gaussian smearing, from which the energies are extrapolated to none. r²SCAN+rVV10 (cutoff 510 eV) chose the structures. RPBE (510 eV) and PBEsol (510 eV) relaxed those again wherever they give a value, with no wider search. All are on r²SCAN+rVV10's lattice. In the DFT code each final energy had a search for lower electronic states with collinear spins, which doesn't try every magnetic order. There is no spin–orbit, zero-point or thermal term, and no vibrations were calculated. The free atom is in each method's lowest state, which needn't be the real atom's.", "search": "The learned potentials PET-MAD-S v1.6.0 and PET-OMat-S v1.0.0 (with D3) and a third one relaxed 530 random, grown and altered starts, and any that split or came within 4.3 Å of its periodic image was dropped. r²SCAN+rVV10 at 450 eV on a 2×2 k-mesh shifted off Γ began to relax 9 of their low structures, and went on with 2, of which 1 had the full settings. A potential also chose some of the relaxations' steps, but every structure here ends on DFT's own forces (at most 0.06 eV/Å, or 0.08 in the other relaxed methods). In RPBE the lone adatom is a lower one, at another site or spin than the one that is printed, from a separate search for its diffusion in the same cell. The clusters had no such search, so that is left out of the agreement on the binding's sign.", "definitions": "On the learned potentials most of this metal's clusters break bonds of this surface, so flat and heaped ones aren't compared. The energies are of the lowest structure that was met by relaxing clusters onto the surface, and include any reaction, so the binding against free atoms is only a lower bound. A positive binding is a gain.", "known_errors": "This method missed our own marks against measurements. In r²SCAN+rVV10, dimers' binding on metals had a median error of 47% (0.09 eV; always guessing the measured median gives 34%), too strong in 6 of 14, with the right sign in 10 of 11 changes over 0.1 eV. Lone atoms' binding, nearly all on metals, had a median error of 26% (0.53 eV; always guessing the measured median gives 15%), too strong in 21 of 26, with the right sign in 48 of 62 changes over 0.1 eV. Whether the flat cluster of six is the lower gave the observed wetting in 50 of 59 pairs, and wrongly said 'wets' in 9 and 'does not wet' in 0, while guessing that metals alone are wetted gets 50. No nitride, silica or passivated face was among these. A search of twice the effort from another seed, on 5 random pairs of this sort, ended over 0.1 eV lower for 3 of 10 structures and as much higher for 1 (by at most 0.6 eV, or 4% of that one's binding against free atoms).", "doubts": ["Some of these results are doubtful; see the notes after them."], "energies_eV": {"binding per atom, against lone adatoms": {"r²SCAN+rVV10": 1.2, "RPBE": 1.04, "PBEsol": 1.3}, "energy per atom over the bulk metal": {"r²SCAN+rVV10": 1.58, "RPBE": 1.37, "PBEsol": 1.63}, "binding per atom, against free atoms": {"r²SCAN+rVV10": 5.09, "RPBE": 4.61, "PBEsol": 6.14}}, "agreement_on_the_sign": {"binding per atom, against lone adatoms": "all 2 methods agree"}, "structures_in_r²SCAN+rVV10": {"surface_cell_ang": [[10.79, 0.0], [-5.39, 9.34]], "lowest": {"shape": "planar", "distances_between_neighbours_ang": [2.49, 2.49, 2.49], "each_atom's_nearest_in_the_slab_ang": ["H 1.76, H 1.81, Ru 2.46, Ru 2.49", "H 1.76, H 1.81, Ru 2.46, Ru 2.49", "H 1.76, H 1.81, Ru 2.46, Ru 2.49"], "heights_over_the_clean_slab's_highest_atom_but_H_ang": [2.03, 2.03, 2.03], "slab_bonds_parted": {"H–Ru": 11}, "largest_move_of_a_slab_atom_but_H_ang": 0.12, "bader_charge_e": 0.96, "atoms'_Hirshfeld_moments_muB": [0.2, 0.2, 0.2], "moment_of_the_cell_muB": 0.6, "work_function_eV": 4.77, "binding_within_the_cluster_lifted_off_and_frozen_eV": 6.28, "binding_of_that_frozen_cluster_to_the_slab_eV": 8.98, "distance_to_its_periodic_image_ang": 8.6, "atoms_from_its_middle_ang": ["Ru -0.65 -1.28 0.00", "Ru -0.79 1.21 0.00", "Ru 1.44 0.08 0.00"], "nearest_slab_atoms_ang": ["H -1.51 -0.11 1.00", "H 0.66 1.36 1.00", "H 0.85 -1.25 1.00", "H -2.64 1.51 -0.84", "H 2.63 1.53 -0.85", "H 0.01 -3.05 -0.85", "Ru -1.37 2.40 -2.07", "Ru 2.76 -0.01 -2.07", "Ru -1.39 -2.39 -2.07", "Ru 0.00 0.00 -2.03", "H -1.33 3.90 -0.98", "H -2.71 -3.10 -0.98", "H 4.04 -0.80 -0.98", "Ru -2.63 0.00 -1.93", "Ru 1.31 2.28 -1.93", "Ru 1.32 -2.27 -1.93"]}}, "lone_adatom": {"binding_against_the_free_atom_eV": {"r²SCAN+rVV10": 3.89, "RPBE": 3.57, "PBEsol": 4.84}, "in_r²SCAN+rVV10": {"each_atom's_nearest_in_the_slab_ang": ["H 1.81, H 1.99, H 2.00, Ru 2.44, Ru 2.45, Ru 2.78"], "heights_over_the_clean_slab's_highest_atom_but_H_ang": [1.92], "largest_move_of_a_slab_atom_but_H_ang": 0.12, "bader_charge_e": 0.32, "atoms'_Hirshfeld_moments_muB": [1.9], "moment_of_the_cell_muB": 3.3, "work_function_eV": 4.49}}, "free_atom's_unpaired_electrons": {"r²SCAN+rVV10": 4.0, "RPBE": 4.0, "PBEsol": 4.0}, "bulk_metal_cohesive_energy_eV": {"r²SCAN+rVV10": 6.67, "RPBE": 5.98, "PBEsol": 7.77}, "clean_slab_in_r²SCAN+rVV10": {"work_function_eV": 5.06}, "other_runs": "Those of the lone adatom, the clean slab and the other references are in this pair's record of two atoms, and each smaller cluster's in its own.", "notes_on_the_results": {"doubts": ["On the learned potentials, bonds of the slab parted under 97% of the clusters of four that were let down on it. Such structures are many, so a lower one may well have been missed, for the lone adatom too."]}, "run_times": ["relaxations with a learned potential, and not DFT, 2 runs (83 atoms): 14 to 22 s each on one shared H100.", "search for a cluster's structures on the learned potential PET-MAD-S v1.6.0 (83 atoms): 1,688 s on 8 vCPUs (AMD EPYC).", "search for a cluster's structures on the learned potential PET-OMat-S v1.0.0 (83 atoms): 946 s on 8 vCPUs (AMD EPYC).", "r²SCAN+rVV10 points of a first look at a cluster, in the DFT code, 5 runs (83 atoms): 167 to 437 s each on 8 vCPUs (AMD EPYC, Intel Xeon).", "r²SCAN+rVV10 points of a first look at a cluster (first steps chosen on PET-MAD-S v1.6.0, corrected to them), in the DFT code, 2 runs (83 atoms): 439 to 721 s each on 8 vCPUs (AMD EPYC, Intel Xeon).", "r²SCAN+rVV10 points of a first look at a cluster (first steps chosen on PET-OMat-S v1.0.0, corrected to them), in the DFT code, 2 runs (83 atoms): 287 to 492 s each on 8 vCPUs (AMD EPYC).", "r²SCAN+rVV10 points that relax a cluster (first steps chosen on PET-OMat-S v1.0.0, corrected to them), in the DFT code (83 atoms): 308 s on 8 vCPUs (AMD EPYC).", "r²SCAN+rVV10 points that relax a cluster, with the search for lower states (first steps chosen on PET-OMat-S v1.0.0, corrected to them), in the DFT code (83 atoms): 3,632 s on 16 vCPUs (Intel Xeon).", "RPBE points that relax a cluster, with the search for lower states (first steps chosen on PET-OMat-S v1.0.0, corrected to them), in the DFT code (83 atoms): 322 s on 16 vCPUs (AMD EPYC).", "PBEsol points that relax a cluster, with the search for lower states (first steps chosen on PET-OMat-S v1.0.0, corrected to them), in the DFT code (83 atoms): 438 s on 16 vCPUs (AMD EPYC).", "r²SCAN+rVV10 single points of a cluster lifted off its slab, with the search for lower states, in the DFT code (3 atoms): 370 s on 8 vCPUs (Intel Xeon)."]}